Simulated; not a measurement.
{"property": "how strain changes a point defect's energies", "host": "wurtzite GaN", "formula": "GaN", "defect": "Sn on a site of Ga paired with Zn on a site of Ga", "symbol": "Sn_Ga–Zn_Ga", "method": "Plane-wave PAW DFT, in a supercell of 156 sites with one k-point away from Γ, Gaussian smearing of 0.01 eV and no symmetry, at 0 K and without vibrations, dispersion or spin–orbit coupling. Each charge starts from its own lowest site, structure and spin, which a search of many sites, rebonded shapes and random moves had found in r²SCAN and HSE06, without strain and with an older build. HSE06 relaxed the atoms to 0.005 eV/Å without strain, and to 0.01 at each strain of the series. DD-r²SCAN and r²SCAN each moved the atoms again, without strain. Each method has its own lattice and elastic constants, and its cutoff's middle is 510 eV in HSE06, 570 eV in DD-r²SCAN and 570 eV in r²SCAN. DD-r²SCAN is a dielectric-dependent global hybrid on r²SCAN, whose 18.4% of exact exchange is the inverse of r²SCAN's optical permittivity. G₀W₀ gives only the slope of the host's gap, on r²SCAN's orbitals and lattice and among 6×6×2 k-points, and warned that its gap or screening isn't converged. Each relaxed cell was searched for lower electronic states. A strained one starts from the unstrained structure and magnetic order, so another form may come lower under strain. Dipoles come from the stress less the perfect supercell's, averaged over the defect's own symmetry.", "known_error": "Against measurements, and as a share of their mean size, HSE06 missed the volumes of 12 dopants in Si, Ge, GaAs and diamond by 20% on average, the pressure shifts of 16 levels in Si, Ge, GaAs and InP by 19%, and the traceless dipoles of 6 defects in Si and diamond by 26%, with every clear sign right. Most of those levels' shifts are largely the band's own. No other host was checked, and so no oxide or nitride.", "definitions": "Strain and stress are positive in tension. The conventional cell's a lies along x and its b in the plane of x and y, and tensors are listed as xx, yy, zz, yz, xz and xy. The elastic dipole is minus the formation energy's slope in the strain, with the atoms' chemical potentials fixed. The relaxation volume is that energy's slope in the pressure, where 1 Å³ is 6.24 meV/GPa. It's the crystal's change of volume at a fixed number of sites. An atom's listed neighbours are only its nearest, and may leave out bonds that are over about a tenth longer. Under biaxial strain the crystal is a film on the named plane with a free face, and under uniaxial stress a bar along the named direction with free sides, both by linear elasticity. Slopes are for the printed orientation under each equivalent plane or direction. The series takes at each sign the one that lowers the energy most, as if the defect could turn. The values hold only for the printed form and its copies under the host's symmetry. Any form on an unlike site or along an unlike bond (basal instead of along c, or the reverse) wasn't strained, though it can lie close in energy and have slopes of the other sign.", "notes": [], "host_crystal": {"space_group": "P6_3mc", "a_b_c_Å": {"HSE06": [3.185, 3.185, 5.178], "DD-r²SCAN": [3.171, 3.171, 5.157], "r²SCAN": [3.184, 3.184, 5.184]}, "volume_per_atom_Å3": {"HSE06": 11.37, "DD-r²SCAN": 11.23, "r²SCAN": 11.38}, "bulk_modulus_GPa": {"HSE06": 199, "DD-r²SCAN": 209, "r²SCAN": 196}, "elastic_constants_in_HSE06_GPa": {"C11": 368, "C12": 134, "C13": 96, "C33": 402, "C44": 101, "C66": 117}, "band_gap_eV": {"HSE06": 3.22, "DD-r²SCAN": 3.81, "r²SCAN": 2.37}, "gap_under_pressure_meV_per_GPa": {"HSE06": 38.6, "DD-r²SCAN": 37.6, "r²SCAN": 35.7, "G₀W₀": 46.2}}, "states": [{"charge": 0, "net_spin_μB": 0, "structure_in_HSE06": {"point_group_within_0.1_Å": "m", "in_words": "One Sn has 4 N at 2.01 to 2.04 Å, and lies on a site of Ga, which in the perfect crystal has 4 neighbours at a mean 1.95 Å. One Zn has 4 N at 2.00 to 2.05 Å, and lies on a site of Ga, which in the perfect crystal has 4 neighbours at a mean 1.95 Å.", "nearest_atoms_Å": ["Sn -0.81 0.47 -1.31", "Zn 0.81 -0.47 1.31", "N 0.78 -0.45 3.31", "N -0.89 0.51 0.70", "N 2.43 0.51 0.60", "N 0.77 -2.36 0.60", "N 0.85 -0.49 -1.99", "N -0.82 2.40 -1.99", "N -2.48 -0.49 -2.00"]}, "Bader_charges_and_volumes_in_HSE06": "Sn +2.07 e and 12.8 Å³; Zn +1.12 e and 10.3 Å³; the perfect host's Ga +1.69 e and 9.1 Å³; the perfect host's N -1.69 e and 13.7 Å³", "elastic_dipole_eV": {"HSE06": [10.1, 10.1, 9.6, 0.2, -0.3, 0.1], "DD-r²SCAN": [10.5, 10.6, 10.0, 0.2, -0.3, 0.1], "r²SCAN": [10.0, 10.1, 9.6, 0.2, -0.3, 0.1]}, "relaxation_volume_Å3": {"HSE06": 8.0, "DD-r²SCAN": 7.9, "r²SCAN": 8.1}, "slopes_of_the_formation_energy": {"meV_per_%_of_biaxial_strain": {"(0 0 1)": {"HSE06": -156, "DD-r²SCAN": -162, "r²SCAN": -156}}, "meV_per_%_of_strain_under_uniaxial_stress": {"[1 0 0], [0 1 0]": {"HSE06": -53, "DD-r²SCAN": -54, "r²SCAN": -52}, "[1 1 0]": {"HSE06": -54, "DD-r²SCAN": -56, "r²SCAN": -53}}}}], "agreement_of_the_methods": "Each of the defect's volumes and slopes has 3 methods. Of the 4 that aren't close to zero, they agree on every sign, and their range is a median 4% of the largest size.", "series_in_HSE06": {"hydrostatic_pressure": {"volume_change_%": [-1.5, 0.0, 1.5], "pressure_GPa": [3.09, 0.0, -2.88], "band_gap_eV": [3.341, 3.225, 3.11], "charge_0": {"change_in_formation_energy_meV": [151, 0, -147], "mean_distance_from_Sn_to_its_4_nearest_N_Å": [2.027, 2.035, 2.043], "mean_distance_from_Zn_to_its_4_nearest_N_Å": [2.01, 2.023, 2.035]}}, "biaxial_strain_on_(0 0 1)": {"strain_%": [-2.0, -1.0, 0.0, 1.0, 2.0], "stress_GPa": [-9.77, -4.71, 0.0, 4.37, 8.4], "volume_change_per_unit_strain": 1.52, "band_gap_eV": [3.321, 3.282, 3.225, 3.094, 2.944], "charge_0": {"change_in_formation_energy_meV": [313, 157, 0, -156, -310], "mean_distance_from_Sn_to_its_4_nearest_N_Å": [2.019, 2.027, 2.035, 2.044, 2.053], "mean_distance_from_Zn_to_its_4_nearest_N_Å": [1.997, 2.009, 2.023, 2.036, 2.05]}}, "uniaxial_stress_along_[1 0 0]_unless_another_is_named": {"strain_%": [-1.0, 0.0, 1.0], "stress_GPa": [-3.15, 0.0, 3.02], "volume_change_per_unit_strain": 0.52, "band_gap_eV": [3.206, 3.225, 3.166], "charge_0": {"direction": ["[1 0 0]", null, "[1 1 0]"], "change_in_formation_energy_meV": [52, 0, -55], "mean_distance_from_Sn_to_its_4_nearest_N_Å": [2.033, 2.035, 2.038], "mean_distance_from_Zn_to_its_4_nearest_N_Å": [2.018, 2.023, 2.027]}}}, "run_times": ["HSE06 relaxation and search for lower states of the perfect supercell, in the DFT code (156 atoms): 30 s on one H200.", "HSE06 relaxation and search for lower states, in the DFT code (156 atoms): 30 s on one H100.", "HSE06 relaxations and searches for lower states under strain of the perfect supercell, in the DFT code, 3 runs (156 atoms): 46 to 88 s each on one H200.", "HSE06 relaxations and searches for lower states under strain of the perfect supercell, in the DFT code (156 atoms): 52 s on one H100.", "HSE06 relaxations and searches for lower states under strain, in the DFT code (156 atoms): 179 s on one H100.", "DD-r²SCAN relaxation and search for lower states of the perfect supercell, in the DFT code (156 atoms): 40 s on one H200.", "DD-r²SCAN relaxation and search for lower states, in the DFT code (156 atoms): 53 s on one H100.", "r²SCAN relaxation and search for lower states of the perfect supercell, in the DFT code (156 atoms): 181 s on 8 vCPUs (AMD EPYC).", "r²SCAN relaxation and search for lower states, in the DFT code (156 atoms): 240 s on 8 vCPUs (AMD EPYC 9755)."]}